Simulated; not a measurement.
{"film": "amorphous Ga–Zn oxide (Ga:Zn = 5:1)", "defect": "an added N₂ molecule", "series": "N₂ molecules in amorphous Ga–Zn oxide (Ga:Zn = 5:1), from site to site", "method": "Plane-wave PAW DFT in our DFT code, at the one k-point (¼, ¼, ¼) and at the film's own fixed lattice. r²SCAN found the structures, with the middle of a smooth cutoff at 330 eV in the searches and then at 540 eV. HSE06, DD-PBE0 and HISS are single points at those structures, at 510 eV. DD-PBE0 has 1/ε∞ = 0.309 of exact exchange, by the film's calculated ε∞, and HISS is a double range-separated hybrid. An even number of electrons was relaxed without spin, and then tested for a lower magnetic state in r²SCAN, but not in the hybrids. \"HSE06, relaxed\" is no single point, but has each structure converged again in HSE06. At each charge DFT relaxed starting structures about the site. Where a first round of those gave a form of the wanted sort, with an even number of electrons, a learned potential proposed more. The lowest form of that sort was taken, which needn't be the lowest in the cell. Where hops were searched, it then settled, step by step, into any lower minimum that it reaches with its charge kept, either over less than 0.2 eV or, if that minimum is no hop away, by a way no higher than its lowest hop. The film wasn't annealed about it. Only whole, neutral N₂ was searched. The first starts lay within about 3.5 Å of the chosen O, and were followed wherever they relaxed to. No dispersion correction was added, which would lower a molecule's energy in the film. Its turning and rattling are treated as harmonic vibrations, which is crude in a wide void. A hop moves the defect by over 1.5 Å, or changes which anions are bonded to each other. It keeps its charge all the way, and in r²SCAN has a barrier back of at least 0.15 eV. Ways on which the charge leaves for a band weren't aimed at, and don't count. A hop may only cross the void that it's in, and leaving that can take several times as much, so the lowest doesn't show how mobile it is. It starts beside its cell's widest void, so the barriers to leaving that are probably higher than those between narrower places. A hop's barrier is r²SCAN's highest saddle over the start, with no zero-point energy or correction for images. Where it has several, those within 0.1 eV of that one were tested too, and some lower ones, as where its prefactor is large. Its rate adds the waiting time over any of them that lengthens the wait by a quarter or more in some method. An untested one may still be the slowest. A rate is along that one way, and counts no time in any minimum but the start. A hop's end may fall further. A single hop may be undone, so these aren't the activation energies of diffusion. Climbing-image nudged elastic bands (NEBs) ran towards the likeliest neighbouring minima. A saddle was sought at each hump, and any that converged was relaxed down both sides, until saddles, or NEBs with no hump, joined the two ends, or a few rounds had run. The lowest hops found are given, with each sort of end in turn. Rates are from harmonic transition-state theory with quantum modes and no thermal expansion, times Skodje and Truhlar's tunnelling factor for a parabolic barrier. A prefactor is one saddle's rate divided by exp(−barrier/kT), so it includes the zero-point energy, which the barrier leaves out. Every method's rate has r²SCAN's prefactor, in which any other mode within 15 cm⁻¹ of zero counts as 15. The modes are the whole cell's, at the lower cutoff. Structures and charges are r²SCAN's. A way that was still unjoined after a few rounds of NEBs was dropped, unless those put it under every joined hop, in which case more were run. In, Ga and Zn count as bonded to O, F or N within 2.65, 2.35 and 2.5 Å, and to Cl within 0.35 more. Two anions are bonded within 2.1 Å, or 2.3 with Cl. A metal's count of O leaves out an added O₂. Its bond to O is broken or made if it passes that length by 0.15 Å on both sides.", "film's_making": "The film is modelled by 8 cubic, periodic and stoichiometric cells of 174 atoms, with no surface and no hydrogen of their own. A learned potential cooled each from a melt, at 10 K/ps from 1,900 to 700 K, at no pressure. r²SCAN relaxed the cells to zero pressure, though a cube keeps a shear stress of about 1 GPa, and aged them: it put a vacancy (neutral, and +2) or a proton at each O, or a hydride beside each metal atom, relaxed, undid that and relaxed again, and kept any form that was over 0.04 eV lower with no O–O or metal–metal bond. A wider search can still find lower ones. A sputtered or ALD film isn't made so, and its structure may differ.", "known_errors": "At 14 sites of seven such defects in two compositions, r²SCAN's search was repeated with about twice the starts and paths. Two, of F and Cl in an O's place, found lower starts and hadn't ended. Of the others' 14 lowest barriers, eight stayed within 0.05 eV, and six fell, by 3 to 23%, so a lower hop is often missed. Converged again in cells four times as large, in r²SCAN at the lower cutoff, 13 barriers moved by 0.06 eV (root mean square; 4% of their mean), and one of them by about 20%. Another, which moves 26 atoms, didn't converge there. At the same structures, 94 r²SCAN barriers, none of them O₂'s, differed in VASP by 0.05 eV (root mean square; 4% of their mean), and the oxide ion's by 9%. Against the RPA at the same structures, 131 barriers of F, Cl, N₂ and the oxide ion differed by 8% in r²SCAN, 4% in HSE06, 5% in DD-PBE0 and 14% in HISS (root mean squares, over their mean of 1.3 eV). These defects' prefactors weren't tested, and nor was the harmonic approximation.", "lab_check": "We know of no measured barrier or rate that is surely this defect's, so these values are unchecked.", "cell": {"atoms": "Ga60 Zn12 O102", "side_Å": 12.83, "film's_density_g/cm³": 5.2}, "site": "cell 5, site 137, an O that was chosen beside its cell's widest void", "charges": [{"charge": "0", "start": {"it_is": "an N₂ molecule", "bonds": ["N–N at 1.094 Å"], "its_anions": [{"atom": "N", "its_metals_(and_how_many_O_each_has)": "none", "Bader_charge_e": -0.08}, {"atom": "N", "its_metals_(and_how_many_O_each_has)": "none", "Bader_charge_e": 0.0}]}, "search": "12 relaxations at neighbouring places, 15 NEBs and 8 saddles, some of which may be the same", "hops": [{"hop": "N₂ moves to another place", "its_move_Å": 5.06, "saddles_on_the_way": 3, "film's_change": {"furthest_move": "N by 5.59 Å", "move_over_0.5_Å": "2 N, 2 Ga, 4 O and 1 Zn", "bonds_broken": "4 Ga–O and 1 Zn–O", "bonds_made": "4 Ga–O"}, "saddle": {"its_unstable_mode_moves_most": "N", "bonds": ["N–N at 1.101 Å"], "its_anions": [{"atom": "N", "its_metals_(and_how_many_O_each_has)": "none", "Bader_charge_e": -0.01}, {"atom": "N", "its_metals_(and_how_many_O_each_has)": "none", "Bader_charge_e": -0.07}], "atoms_within_3.5_Å_of_the_moving_N_xyz": "N 0.00 0.00 0.00; N 0.26 -0.05 -1.07; O 1.46 -1.91 0.64; Ga -1.51 1.69 -1.21; O 2.41 0.93 0.61; O -2.19 -0.18 -1.52; Ga 2.65 -0.68 -0.05; Ga -1.75 -1.95 -0.94; O 0.14 2.75 -0.87; Ga 1.77 2.50 0.04; O -2.16 -2.00 0.87; O 0.15 -0.93 3.01; Ga -1.55 -1.30 2.52; O -2.53 2.25 0.18; O -0.39 -3.17 -1.26; O 2.80 -0.59 -1.94", "imaginary_wavenumber_cm⁻¹": 93}, "end": {"it_is": "an N₂ molecule", "bonds": ["N–N at 1.094 Å"], "its_anions": [{"atom": "N", "its_metals_(and_how_many_O_each_has)": "none", "Bader_charge_e": -0.01}, {"atom": "N", "its_metals_(and_how_many_O_each_has)": "none", "Bader_charge_e": -0.09}]}, "end_over_the_start_eV": {"r²SCAN": 0.29, "HSE06": 0.29, "DD-PBE0": 0.27, "HISS": 0.2, "HSE06, relaxed": 0.28}, "barrier_eV": {"r²SCAN": 2.25, "HSE06": 2.31, "DD-PBE0": 2.31, "HISS": 2.39, "HSE06, relaxed": 2.31}, "barrier's_range_across_methods": {"eV": 0.14, "percent_of_their_mean": 6}, "zero-point_change_eV": -0.02, "rates": {"100 °C": {"prefactor_THz": 120.0, "log10_of_the_rate_per_second": {"r²SCAN": -16.3, "HSE06": -17.1, "DD-PBE0": -17.1, "HISS": -18.2, "HSE06, relaxed": -17.2}, "range_in_decades": 1.8}, "250 °C": {"prefactor_THz": 130.0, "log10_of_the_rate_per_second": {"r²SCAN": -7.6, "HSE06": -8.2, "DD-PBE0": -8.2, "HISS": -8.9, "HSE06, relaxed": -8.2}, "range_in_decades": 1.3}, "400 °C": {"prefactor_THz": 130.0, "log10_of_the_rate_per_second": {"r²SCAN": -2.7, "HSE06": -3.2, "DD-PBE0": -3.2, "HISS": -3.8, "HSE06, relaxed": -3.2}, "range_in_decades": 1.0}}}], "barriers_of_the_other_hops_that_were_found,_in_r²SCAN_at_the_lower_cutoff_eV": [2.99]}], "note_on_the_runs": "A run of rough relaxations has up to four, with the time of all and the steps of the longest.", "run_times": ["rough r²SCAN relaxations of a search, in our DFT code, 3 runs (176 atoms): 581 to 854 s each on 4 vCPUs (AMD EPYC).", "rough r²SCAN bands, with their saddles and descents, in our DFT code, 15 runs (176 atoms): 221 to 4,007 s each on 4 vCPUs (AMD EPYC, AMD EPYC 9755, Intel Xeon).", "r²SCAN saddle search and single point, in our DFT code (176 atoms): 387 s on 8 vCPUs (AMD EPYC 9755).", "single points in HSE06, DD-PBE0, HISS, with the search for lower states, in our DFT code, 2 runs (176 atoms): 38 to 39 s each on one H100.", "HSE06 saddle search and single point, in our DFT code (176 atoms): 29 s on one H100.", "r²SCAN relaxation and single point, in our DFT code (176 atoms): 296 s on 8 vCPUs (AMD EPYC 9755).", "HSE06 relaxation and single point, in our DFT code (176 atoms): 22 s on one H100.", "the whole cell's rough r²SCAN force constants, by finite differences, in our DFT code, 2 runs (176 atoms): 220 to 265 s each on one H100."]}